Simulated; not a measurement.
{"what": "One Ar atom of 25 eV hits bare amorphous InGaZnO₄, along the normal, as an ion from a plasma would", "aimed_at": "point 1 of an evenly scattered sequence", "series": "Other records change one of the energy, the projectile, the angle, the aim and the surface.", "method": "Born–Oppenheimer dynamics on r²SCAN forces from plane-wave PAW DFT in VASP, at a cutoff of 400 eV, with the PAW files O_GW_new, Zn_GW, In_d_GW, Ga_d_GW, H_GW and Ar_GW, the Γ point, Gaussian smearing of 0.08 eV and no dipole correction. Our script moved the atoms by velocity Verlet, with a varying time step. The slab was relaxed in r²SCAN, to forces of 0.04 eV/Å, and starts at rest, with no thermal or zero-point motion. The Ar arrives as a neutral atom with 25 eV far from the surface, and stands for an ion that has been neutralised on its way in. The atoms at the slab's back are on weak springs, with friction and a mass of at least 16 daltons, so that they take up the shock as a deep solid would. Atoms over 6.1 Å to the side of the first contact have a weaker friction, which takes up what would have spread sideways, unless the projectile has touched them or they're off their sites. Spin-polarised states are tried as atoms come loose. They're also tried every 70 steps while a bond is broken. If a trial's state is lower, and the atom or group that gains the moment is loose, that gets the difference back as motion, having been pulled back by too high a state. Otherwise the difference is lost. Whatever comes clear of the slab is taken out of the cell, and its energy is corrected for the rest of its way by calculating it and the slab apart. The run ends 60 fs after the last atom had 1 eV or was on its way out, or at a limit of time or steps. It goes on for up to 510 fs after the hardest collision while a halogen, or a projectile heavier than He, is driven in and most of the energy is potential, since it may then rebound. If a bond has changed, an atom other than H is over 2 Å from its place, or the slab has gained or lost an atom, it's then relaxed with its back held, which is a sudden quench.", "surface": "The slab was cut from a glass that the learned potential PET-MAD-S 1.6 quenched from the melt, and that r²SCAN+rVV10 relaxed to zero stress. Its lower part is held, and carries three split water molecules. That potential placed the water, and annealed the slab, and r²SCAN+rVV10 then chose among several forms. This is one patch of 1.2 nm² of one glass, whose sites differ from each other and from other patches'. For this impact it was repeated sideways, to 2 times the area. The cell is Ga₂₄In₂₄Zn₂₄O₁₀₂H₁₂, over 233 Å², and 11.4 Å thick. Here only 40 atoms count as its back, and the rest are free.", "known_errors": "This is one trajectory, and no yield or mean. The first collision changes smoothly with the aim and the energy, but what leaves and what damage stays can change wholly with a shift of a few tenths of an Å, as a real surface's vibrations would bring. The surface is undamaged, where one under a plasma is soon disordered. The electrons stay in their ground state, so an ion's neutralisation energy and any heating of the electrons are left out. Along the part of its path that lies no more than 1 Å outside the slab, Lindhard and Scharff's formula puts the projectile's loss to them at 1.4 eV (5% of its energy), which is only a rough guide for so slow an atom. The usual cells' sizes and frictions were tested with the learned potential NEP89 and a ZBL repulsion, on 780 impacts of Ar at 25 to 75 eV on 13 surfaces, against cells of about 800 to 1,500 atoms, which for the amorphous ones were wider but no deeper. The projectile's fate was the same in 97%, and the energy that it kept differed by a mean 0.4% of the impact's. Where either cell lost an atom off its top, both lost as many in about 70%. The counts of broken bonds differed by 28% of their mean. This sort of impact hasn't been checked against measurements.", "depths": "Depths count down from the host's top, which is the highest atom of its own elements in the slab at rest, outside any loose molecule, and are negative above that. Bonds are judged by distance.", "first_atoms_near_the_line_of_flight_in_r²SCAN": [{"atom": "O", "depth_Å": 2.03, "off_the_line_by_Å": 0.86, "bonded_to": "1 Ga, 1 In and 1 Zn", "its_shortest_bond_Å": 1.86, "Bader_charge_e": -1.24}, {"atom": "Zn", "depth_Å": 2.03, "off_the_line_by_Å": 1.02, "bonded_to": "3 O", "its_shortest_bond_Å": 1.87, "Bader_charge_e": 1.23}, {"atom": "In", "depth_Å": 3.81, "off_the_line_by_Å": 1.78, "bonded_to": "5 O", "its_shortest_bond_Å": 2.11, "Bader_charge_e": 1.9}, {"atom": "O", "depth_Å": 4.96, "off_the_line_by_Å": 1.19, "bonded_to": "2 Ga and 1 In", "its_shortest_bond_Å": 1.88, "Bader_charge_e": -1.3}], "outcome_in_r²SCAN": "The Ar is reflected, and keeps 2.38 eV (9.5% of its energy). Nothing else leaves within 218 fs. Once relaxed, atoms of the slab that have moved by over 1 Å: 1 Ga, 1 Zn and 2 O (the deepest began 4.4 Å beneath the host's top), of which 1 took a like atom's place. The furthest move is 3.24 Å. Bonds between its remaining atoms that are broken: 2 Ga–O, 2 Zn–O and 1 In–O. New ones: 4 Zn–O, 3 Ga–O and 2 In–O (1.96 to 2.24 Å).", "the_trajectory_in_r²SCAN": {"fs": 218, "steps": 89, "the_projectile's_greatest_depth_Å": 1.12, "its_closest_approaches_Å": {"Ga": 2.6, "In": 3.22, "O": 1.73, "Zn": 1.55}, "what_came_clear": [{"what": "Ar", "through": "the top", "clear_after_fs": 158, "kinetic_energy_far_away_eV": 2.38, "degrees_from_the_normal": 22, "turned_by_degrees": 158, "cost_of_the_rest_of_its_way_when_taken_out_eV": 0.02}], "greatest_kinetic_energy_of_one_of_the_slab's_atoms_eV": {"O": {"in_the_trajectory": 4.19, "from_a_head-on_collision_of_two_free_atoms": 20.42}, "In": {"in_the_trajectory": 1.71, "from_a_head-on_collision_of_two_free_atoms": 19.15}, "Ga": {"in_the_trajectory": 1.85, "from_a_head-on_collision_of_two_free_atoms": 23.16}, "Zn": {"in_the_trajectory": 8.61, "from_a_head-on_collision_of_two_free_atoms": 23.54}}, "where_the_energy_is_at_the_end_eV": {"the_motion_of_all_that_left": 2.38, "the_motion_of_all_that_stayed": 8.28, "potential_energy": 11.77, "taken_up_by_friction": 2.41, "lost_by_the_total's_error": 0.17}, "some_steps": {"columns": ["fs", "the projectile's depth, Å", "its kinetic energy, eV", "its nearest atom, Å", "the slab's kinetic energy, eV", "the potential energy, eV"], "rows": [[1.2, -1.72, 25.04, "O 3.85", 0.0, -0.04], [7.1, -1.07, 25.05, "O 3.22", 0.0, -0.06], [13.0, -0.42, 24.78, "O 2.61", 0.0, 0.21], [19.0, 0.23, 22.1, "O 2.04", 0.14, 2.7], [27.9, 0.96, 5.22, "Zn 1.55", 5.56, 14.25], [50.4, 0.97, 1.75, "O 2.15", 15.38, 7.8], [70.7, 0.43, 2.34, "O 2.72", 11.4, 11.28], [88.7, -0.12, 2.39, "O 2.90", 11.22, 11.35], [106.7, -0.69, 2.4, "O 3.10", 9.31, 13.14], [124.7, -1.26, 2.4, "O 3.30", 8.56, 13.71], [142.5, -1.82, 2.4, "O 3.46", 9.06, 12.82], [184.5, null, null, null, 7.64, 13.19]]}}, "the_hardest_collision": {"about": "The step with the greatest force on the projectile, before anything had left. Its potential energy counts from the slab at rest and the projectile far away, and is a single point in each method on r²SCAN's structures.", "fs": 27.9, "depth_Å": 0.96, "nearest_atom": "Zn", "distance_Å": 1.55, "r²SCAN_force_eV_per_Å": 41.3, "the_projectile's_kinetic_energy_eV": 5.22, "potential_energy_eV": {"r²SCAN": 14.25, "r²SCAN+rVV10": 14.06, "PBEsol": 13.47, "RPBE": 15.0}, "the_methods'_spread": "1.53 eV, which is 6% of the impact's energy", "potential_energy_in_tests_eV": {"r²SCAN with a cutoff of 600 eV": 14.18}}, "afterwards": {"about": "The slab was relaxed in r²SCAN to forces of 0.07 eV/Å, which can leave a few tenths of an eV of strain. The lasting energy is that of this slab, and of each atom or group that was taken out, relaxed and at rest, over the untouched slab's and the free projectile's. The other methods' are single points on r²SCAN's structures.", "lasting_energy_eV (negative is downhill)": {"r²SCAN": 1.5, "r²SCAN+rVV10": 1.43, "PBEsol": 1.39, "RPBE": 1.64}, "methods_on_its_sign": "they agree", "starting_places_with_no_like_atom_within_1_Å": "1 Ga, 1 Zn and 1 O", "the_furthest_moves_of_over_1_Å": ["O from 0.25 0.82 -2.03 to 2.57 2.89 -2.96", "Zn from -0.13 -1.01 -2.03 to -0.53 -2.40 -3.42", "O from 2.87 3.57 -2.60 to 2.89 5.41 -2.60", "Ga from 0.74 -2.62 -4.41 to 1.65 -2.23 -4.81"]}, "starting_structure": {"about": "36 atoms at and beneath the first contact, relaxed in r²SCAN. All places are in Cartesian Å, with x and y from the aim, and z from the host's top. The line of flight crosses x = y = 0 at z = 1.94.", "cell": [[-10.511, 10.751, 0.0], [-11.147, -10.751, 0.0], [0.0, 0.0, 25.4]], "r²SCAN_gap_on_these_k-points_eV": 2.0, "atoms": ["O 2.21 2.76 0.00", "O -2.07 -4.00 -0.42", "O 0.96 -5.01 -0.95", "In 3.62 1.94 -1.18", "Ga 1.60 3.92 -1.21", "Ga -0.90 -5.07 -1.34", "O -0.29 3.81 -1.58", "Zn 2.17 -3.83 -1.62", "O 3.87 -3.15 -1.79", "Ga -2.45 -2.99 -1.89", "O 0.25 0.82 -2.03", "Zn -0.13 -1.01 -2.03", "O -2.01 -1.23 -2.21", "O 3.04 0.37 -2.40", "Ga -0.86 2.26 -2.41", "Zn 3.28 -1.47 -2.44", "O -2.61 1.77 -2.57", "Ga -4.47 2.13 -2.59", "O 1.21 -2.29 -2.61", "O 2.87 3.57 -2.60", "O -1.14 -4.04 -2.88", "O -3.70 -3.47 -3.20", "O -4.80 0.55 -3.59", "In -2.76 0.05 -3.80", "In 1.53 0.92 -3.81", "O -0.12 2.28 -4.15", "O 4.22 -1.61 -4.20", "Ga 0.74 -2.62 -4.41", "O 0.86 -0.82 -4.96", "Ga -0.46 3.87 -5.02", "O 3.18 1.38 -5.02", "O -0.65 -3.59 -5.27", "O -2.62 -1.07 -5.46", "O -2.69 1.69 -5.54", "O 0.76 1.30 -6.80", "Ga 1.06 -0.52 -6.82"]}, "run_times": ["r²SCAN relaxation in VASP, 2 runs (186 atoms): 4,363 to 9,011 s each on 32 vCPUs (AMD EPYC).", "single points of a free atom or molecule in VASP, in several spin states (r²SCAN), 2 runs (1 atoms): 32 to 34 s each on 16 vCPUs (AMD EPYC, Intel Xeon).", "a leg of a r²SCAN trajectory in VASP, 5 runs (187 atoms): 6,355 to 7,577 s each on 32 vCPUs (AMD EPYC).", "r²SCAN relaxation in VASP, after an impact, 2 runs (186 atoms): 7,314 to 14,726 s each on 32 vCPUs (AMD EPYC).", "single points in VASP (r²SCAN, r²SCAN+rVV10, PBEsol, RPBE), 3 runs (186 to 187 atoms): 1,079 to 1,738 s each on 32 vCPUs (AMD EPYC).", "single points of a free atom or molecule in VASP, in several spin states (r²SCAN, r²SCAN+rVV10, PBEsol, RPBE) (1 atoms): 54 s on 16 vCPUs (AMD EPYC).", "r²SCAN single point in VASP, with Bader's charges by critic2 (186 atoms): 1,355 s on 32 vCPUs (AMD EPYC).", "single point in VASP (r²SCAN), 2 runs (186 to 187 atoms): 1,525 to 2,735 s each on 32 vCPUs (AMD EPYC)."]}